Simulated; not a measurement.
{"reaction": "Cu(iPr-amd) + SiCl4 → CuCl + SiCl3N(C(CH3)(NCH(CH3)2))(CH(CH3)2)", "what": "Exchange of ligands in the gas: iPr-amd on Cu changes places with Cl on the Si of SiCl4.", "abbreviations": {"iPr-amd": "N,N'-diisopropylacetamidinate, C8H17N2"}, "about": "One reaction of two uncharged molecules in the gas. The first is a precursor for atomic layer or chemical vapour deposition, a fragment of one or the product of its earlier exchanges, and the other a co-reactant, etchant, by-product or radical that it may meet. Such reactions run where doses overlap, and are only analogues of those on a surface. The reaction was listed by rule, so the same pair may react faster in another way, and its molecules may never have been made. Each is taken as a monomer, though some, such as BH3 and many of Al's, dimerise. Formulas show which atoms are joined, and no multiple bonds.", "method": {"program": "PySCF 2.15.1, in Gaussian basis sets with density fitting. Elements beyond Kr have scalar-relativistic core potentials, and lighter ones no relativity.", "search": "The learned potential OrbMol-v2 searched each molecule's shapes, conformers and spins. It sought the path from random guesses with the bonds half made, and by drawing the free molecules together, and followed each saddle down on both sides. Isomers of one complex are taken to interconvert freely.", "structures": "The lowest few forms of each molecule and the lowest path's saddles were relaxed in ωB97X-D3(BJ), in def2-TZVP with def2-SVP on C and H. So were that path's intermediates, and the reactants' complex and the deepest one where the potential binds them by over 34 kJ/mol, in one whole spin. That functional also gave the harmonic vibrations (by finite differences), the dipoles, the Mayer bond orders and the Hirshfeld charges, whose free atoms are spherical, spin-restricted Hartree–Fock ones.", "energies": "Single points on those structures in def2-TZVPD, with no counterpoise correction. ωB97M-V is the main method, and each molecule has the spin that is lowest in it. Open shells are unrestricted, and so is a singlet saddle, pair's complex or molecule with a partly filled d shell, where ωB97X-D3(BJ) finds that lower. Those states were tested for stability only in that functional, from which the others start. The d⁰ molecules of Cr, Ru and Os were tested too, unless a doubt says otherwise, but are taken as open shells only where all four functionals prefer that by 8 kJ/mol or more, since exact exchange favours it. Other singlet molecules are restricted and untested. r²SCAN has no exact exchange, and usually puts barriers too low. Spin–orbit coupling is left out, but for the levels of free O, OH and halogen atoms, which are from separate first-order PBE0 runs in our DFT code.", "thermal_terms": "Ideal gases at 1 bar, of rigid rotors with unscaled harmonic vibrations, each in one conformer. The entropy of modes under about 100 cm⁻¹ is damped by Grimme's formula. All the methods share these terms.", "rates": "Transition-state theory from the free reactants over each saddle, with Eckart's tunnelling. That is in series with their meeting, as hard spheres 5 Å across, and with the products' parting, by detailed balance with such a meeting (or for a single product, with its falling apart at kT/h). They're forward rates, in the limit of high pressure, with any complex in a steady state. An error of 10 kJ/mol changes one eightfold at 300 °C. The shared entropies' error can be tenfold too, and isn't in the spread."}, "known_errors": ["Against measurements on small molecules, ωB97M-V missed three of our five marks. Its reaction enthalpies are off by 7 kJ/mol on average (8%) in 27 cases with no transition metal, which passed, and by 20 (24%) in 14 with one, which missed. Its 16 rates of abstraction are off threefold on average, which passed. Its 12 other rates are off twentyfold, and their changes between like cases by 106%, which missed. The worst are its only two of transition metals: Ti(NMe2)4 with NH3 is ten million times too slow, for no known reason, and Fe(CO)4 with H2, which changes spin, 20,000 times too fast. Its 20 activation energies are off by 7 kJ/mol (42%), which missed. In that order CCSD(T), which lacks that Ti case, is off by 6%, 16%, elevenfold, eightfold and 21%. Four more cases have no calculated rate. Nearly all the rates are of silanes and germanes, and none is of Mo, W, Ru, Rh or Ir, nor of an exchange between centres, a silylation, an addition to an oxo or a transfer of O.", "In 47 random cases with a rate, most of them small, a separate search from other random starts gave one over ten times higher in 1 (2%), by 300,000 times, and over ten times lower in 2.", "DFT refines only the potential's lowest saddle for a stage, unless that fails. "], "molecules": {"Cu(iPr-amd)": {"spin": "singlet", "reacting_bonds": ["Cu–N 2.02 Å, order 0.49; summed over that group's 2 donor atoms, 0.97"], "charges_e": ["Cu +0.36"], "dipole_D": 0.46, "symmetry_number": 2}, "SiCl4": {"spin": "singlet", "reacting_bonds": ["Si–Cl 2.02 Å, order 1.25"], "charges_e": ["Si +0.34"], "dipole_D": 0.01, "symmetry_number": 12}, "CuCl": {"spin": "singlet", "reacting_bonds": ["Cu–Cl 2.08 Å, order 0.94"], "charges_e": ["Cu +0.42"], "dipole_D": 5.57, "symmetry_number": 1}, "SiCl3N(C(CH3)(NCH(CH3)2))(CH(CH3)2)": {"spin": "singlet", "reacting_bonds": ["Si–N 1.79 Å, order 0.94; summed over that group's 2 donor atoms, 1.63"], "charges_e": ["Si +0.36"], "dipole_D": 7.33, "symmetry_number": 1}}, "reaction_enthalpy_at_298_K_kJ_mol": {"ωB97M-V": -64.5, "PW6B95-D3(BJ)": -64.8, "PBE0-D3(BJ)": -63.7, "r²SCAN-D4": -44.5, "range": "20.3 kJ/mol, 34% of their mean size", "signs": "agree"}, "of_which_zero_point_kJ_mol": 6.5, "reaction_entropy_at_298_K_J_mol_K": -19.2, "ωB97M-V_reaction_free_energy_at_1_bar_kJ_mol": {"100 °C": -57.3, "200 °C": -55.4, "300 °C": -53.4, "400 °C": -51.6}, "paths": [{"whole_spin": "singlet", "tries": 280, "path": "The lowest found. A lower one may exist.", "stages": [{"saddle_between": "the reactants' complex and the products' complex, by descents on the potential, whose saddle is like this one", "imaginary_mode_cm-1": "132i", "enthalpy_over_the_free_reactants_at_298_K_kJ_mol": {"ωB97M-V": -5.1, "PW6B95-D3(BJ)": -9.0, "PBE0-D3(BJ)": -4.5, "r²SCAN-D4": -10.8, "range": "6.3 kJ/mol, of values near zero", "signs": "agree"}, "of_which_zero_point_kJ_mol": 4.5, "entropy_at_298_K_J_mol_K": -194.6, "parting": ["Cu–N 2.00 Å, order 0.53; summed over that group's 2 donor atoms, 0.77", "Si–Cl 2.09 Å, order 1.01"], "forming": ["Cu–Cl 2.33 Å, order 0.37", "Si–N 2.76 Å, order 0.17"], "charge_on_the_first_reactants_atoms_e": -0.03, "structure_Å": "Cu 0.00 0.00 0.00; C -3.78 -1.04 -0.63; H -3.91 -2.10 -0.87; H -4.46 -0.77 0.19; H -4.07 -0.45 -1.51; C -2.34 -0.72 -0.31; N -1.33 -1.61 -0.52; C -1.52 -3.02 -0.15; H -2.15 -3.54 -0.90; C -0.15 -3.70 -0.10; H 0.38 -3.63 -1.05; H -0.26 -4.77 0.15; H 0.47 -3.22 0.67; C -2.19 -3.17 1.22; H -3.21 -2.76 1.25; H -2.25 -4.23 1.51; H -1.59 -2.63 1.98; N -1.94 0.46 0.09; C -2.82 1.62 0.18; H -3.65 1.53 -0.54; C -3.41 1.73 1.59; H -4.06 2.61 1.69; H -2.59 1.82 2.33; H -3.99 0.83 1.85; C -2.02 2.87 -0.18; H -2.64 3.78 -0.12; H -1.17 2.99 0.52; H -1.61 2.80 -1.19; Cl -0.88 -2.91 -3.30; Si -0.08 -1.09 -2.92; Cl 1.50 -0.84 -1.57; Cl -1.38 0.45 -3.01; Cl 1.04 -0.81 -4.63"}], "lowest_complexes_found": [{"what": "the products' complex", "enthalpy_over_the_free_reactants_at_298_K_kJ_mol": {"ωB97M-V": -208.0, "PW6B95-D3(BJ)": -204.2, "PBE0-D3(BJ)": -206.6, "r²SCAN-D4": -217.5, "range": "13.3 kJ/mol, 6% of their mean size", "signs": "agree"}, "entropy_at_298_K_J_mol_K": -175.1, "parting": ["Cu–N 1.93 Å, order 0.54", "Si–Cl 4.75 Å, order 0.00"], "forming": ["Cu–Cl 2.10 Å, order 0.92", "Si–N 1.71 Å, order 1.16"], "charge_on_the_first_reactants_atoms_e": 0.36}, {"what": "the reactants' complex", "enthalpy_over_the_free_reactants_at_298_K_kJ_mol": {"ωB97M-V": -53.8, "PW6B95-D3(BJ)": -57.6, "PBE0-D3(BJ)": -60.4, "r²SCAN-D4": -76.2, "range": "22.4 kJ/mol, 36% of their mean size", "signs": "agree"}, "entropy_at_298_K_J_mol_K": -153.5, "parting": ["Cu–N 2.01 Å, order 0.52; summed over that group's 2 donor atoms, 0.94", "Si–Cl 2.06 Å, order 1.06"], "forming": ["Cu–Cl 2.27 Å, order 0.40", "Si–N 4.19 Å, order 0.00"], "charge_on_the_first_reactants_atoms_e": -0.14}]}], "rates": {"°C": [100, 200, 300, 400], "log10_rate_constant_cm3_per_molecule_and_s": {"ωB97M-V": [-15.9, -16.0, -15.9, -15.9], "PW6B95-D3(BJ)": [-15.4, -15.5, -15.6, -15.6], "PBE0-D3(BJ)": [-16.0, -16.0, -16.0, -15.9], "r²SCAN-D4": [-15.1, -15.3, -15.4, -15.5], "range": [0.9, 0.7, 0.6, 0.4]}, "ωB97M-V_log10_chance_per_collision": [-6.3, -6.4, -6.4, -6.4], "ωB97M-V_limited_at_300_°C_by": "a saddle", "ωB97M-V_tunnelling_factor_at_the_highest_saddle": [1.0, 1.0, 1.0, 1.0]}, "doubts": ["Some of these results are doubtful; see the notes after them."], "notes_on_the_results": {"doubts": ["Its highest saddle lies below the free reactants in electronic energy, where transition-state theory overstates the rate. No barrier was sought on the way into the complex before it.", "At 100 °C and 1 bar a complex's free energy in ωB97M-V is 84 kJ/mol under both the free reactants' and the products'. So once collisions have cooled it the pair can be held there, and the products may come far more slowly than this rate, which counts only free reactants."]}, "run_times": ["search over shapes, conformers and spins, with the learned potential OrbMol-v2, 2 runs (28 to 31 atoms): 116 to 213 s each on 16 vCPUs (AMD EPYC).", "ωB97X-D3(BJ) relaxations and vibrations, and single points in four functionals, in PySCF, 3 runs (2 to 31 atoms): 22 to 4,854 s each on 16 vCPUs (AMD EPYC).", "search over shapes, conformers and spins, with the learned potential OrbMol-v2, 2 runs (2 to 5 atoms): 8 to 10 s each on 4 vCPUs (AMD EPYC, Intel Xeon).", "ωB97X-D3(BJ) relaxations and vibrations, and single points in four functionals, in PySCF (5 atoms): 105 s on 8 vCPUs (AMD EPYC).", "search for a reaction's path, with the learned potential OrbMol-v2, 2 runs (33 atoms): 2,085 to 2,588 s each on 16 vCPUs (AMD EPYC, Intel Xeon).", "ωB97X-D3(BJ) saddle search and vibrations, and single points in four functionals, in PySCF (33 atoms): 8,984 s on 32 vCPUs (AMD EPYC).", "ωB97X-D3(BJ) relaxation of a complex, its vibrations, and single points in four functionals, in PySCF, 2 runs (33 atoms): 8,389 to 8,864 s each on 32 vCPUs (AMD EPYC, Intel Xeon)."]}